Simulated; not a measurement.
{"series": "Wet etching by OH⁻, with 3 further water molecules: SiOH with three bridges to a siloxane cage", "what_changes": "the cage", "about": "These values are gathered from the members' own records, and the series may have further members that aren't given here. A pair of members is compared in the methods that have both. The methods disagree on it if two put it in opposite orders, each by more than any stated margin, and it's otherwise too close to tell if one is within that margin. Signs are counted likewise. A percentage is null where the mean size is within the margin. Agreement between methods doesn't show that they're right.", "quantities": [{"quantity": "the free-energy barrier at 25 °C, in kJ/mol, as the largest rise from the separate reactants, their complex or an intermediate", "methods_and_checks": ["Each cluster is a free molecule, whose name gives the bond that breaks after a dash, or as atoms 1 and 2 of its SMILES, and one step's rate isn't a film's etch rate. The functionals' values are def2-TZVPD single points by PySCF 2.15.1, in SMD water unless another continuum is named, on B3LYP-D4's structures, which a learned potential proposed, and with B3LYP-D4's vibrations. Any CCSD(T) is Psi4 1.11's DLPNO, with MP2's correction to the basis limit and ωB97M-V's solvation. The separate reactants are the cluster alone, and the etchant with its waters, each at 1 mol/L but for water, which is pure. Every method's barrier is along the path whose top is the lowest found by ωB97M-V, though it may start from a minimum beside that path, and every method's highest free energy is on that same path, which needn't be the lowest by the other methods. These calculations missed their check against measurements. ωB97M-V's barriers are 13 kJ/mol (17%) off on average for molecules in water, and order 49 of 53 clearly different pairs rightly, but its differences are about as far off as the measured ones are large. Against films' etch rates it's 27 kJ/mol (30%) off for Si, Ge and their compounds, and 44 (54%) too low for metals' oxides. It orders only 24 of 35 clear pairs of films rightly, and wrongly makes nitride faster than silica in dilute HF, and Ge slower than Si in H₂O₂.", "Water's own path also runs in such a bath, so a barrier above water's doesn't mean that this etchant slows the step."], "members": [{"member": "Si(OH)–O at a corner of the cage Si₄O₆, whose other corners bear H", "note": "Associative.", "ωB97M-V": 64.9, "PBE0-D3(BJ)": 64.5, "r²SCAN-D4": 60.2, "LC-ωPBE-D3(BJ)": 63.3, "ωB97M-V in C-PCM": 62.4}, {"member": "Si(OH)–O at a corner of the prism Si₆O₉, on the edge between its two triangles, whose other corners bear H", "note": "Associative.", "ωB97M-V": 67.2, "PBE0-D3(BJ)": 69.8, "r²SCAN-D4": 65.5, "LC-ωPBE-D3(BJ)": 69.2, "ωB97M-V in C-PCM": 63.7}, {"member": "Si(OH)–O at a bridgehead of the cage Si(OSiH₂O)₃SiH", "note": "Associative.", "ωB97M-V": 63.3, "PBE0-D3(BJ)": 64.8, "r²SCAN-D4": 58.0, "LC-ωPBE-D3(BJ)": 63.2, "ωB97M-V in C-PCM": 57.5}, {"member": "Si(OH)–O at a corner of the cube Si₈O₁₂, whose other corners bear H", "note": "Associative.", "ωB97M-V": 68.0, "PBE0-D3(BJ)": 73.0, "r²SCAN-D4": 67.8, "LC-ωPBE-D3(BJ)": 71.6, "ωB97M-V in C-PCM": 64.2}], "agreement": {"margin": 4.0, "all methods": {"on_each_member's_sign": {"agree": 4, "disagree": 0}, "on_each_pair's_order": {"agree": 1, "disagree": 0, "too_close_to_tell": 5}}, "PBE0-D3(BJ) against ωB97M-V": {"on_each_member's_sign": {"agree": 4, "disagree": 0}, "on_each_pair's_order": {"agree": 1, "disagree": 0, "too_close_to_tell": 5}, "mean_difference": 2.17, "mean_absolute_difference_as_percent_of_the_mean_size": 3.6, "mean_absolute_difference_in_changes_between_members_as_percent_of_their_mean_size": null}, "r²SCAN-D4 against ωB97M-V": {"on_each_member's_sign": {"agree": 4, "disagree": 0}, "on_each_pair's_order": {"agree": 1, "disagree": 0, "too_close_to_tell": 5}, "mean_difference": -2.98, "mean_absolute_difference_as_percent_of_the_mean_size": 4.5, "mean_absolute_difference_in_changes_between_members_as_percent_of_their_mean_size": null}, "LC-ωPBE-D3(BJ) against ωB97M-V": {"on_each_member's_sign": {"agree": 4, "disagree": 0}, "on_each_pair's_order": {"agree": 1, "disagree": 0, "too_close_to_tell": 5}, "mean_difference": 0.975, "mean_absolute_difference_as_percent_of_the_mean_size": 2.8, "mean_absolute_difference_in_changes_between_members_as_percent_of_their_mean_size": null}, "ωB97M-V in C-PCM against ωB97M-V": {"on_each_member's_sign": {"agree": 4, "disagree": 0}, "on_each_pair's_order": {"agree": 1, "disagree": 0, "too_close_to_tell": 5}, "mean_difference": -3.9, "mean_absolute_difference_as_percent_of_the_mean_size": 5.9, "mean_absolute_difference_in_changes_between_members_as_percent_of_their_mean_size": null}}}, {"quantity": "the path's highest free energy above the separate reactants at 25 °C, in kJ/mol", "methods_and_checks": ["Each cluster is a free molecule, whose name gives the bond that breaks after a dash, or as atoms 1 and 2 of its SMILES, and one step's rate isn't a film's etch rate. The functionals' values are def2-TZVPD single points by PySCF 2.15.1, in SMD water unless another continuum is named, on B3LYP-D4's structures, which a learned potential proposed, and with B3LYP-D4's vibrations. Any CCSD(T) is Psi4 1.11's DLPNO, with MP2's correction to the basis limit and ωB97M-V's solvation. The separate reactants are the cluster alone, and the etchant with its waters, each at 1 mol/L but for water, which is pure. Every method's barrier is along the path whose top is the lowest found by ωB97M-V, though it may start from a minimum beside that path, and every method's highest free energy is on that same path, which needn't be the lowest by the other methods. These calculations missed their check against measurements. ωB97M-V's barriers are 13 kJ/mol (17%) off on average for molecules in water, and order 49 of 53 clearly different pairs rightly, but its differences are about as far off as the measured ones are large. Against films' etch rates it's 27 kJ/mol (30%) off for Si, Ge and their compounds, and 44 (54%) too low for metals' oxides. It orders only 24 of 35 clear pairs of films rightly, and wrongly makes nitride faster than silica in dilute HF, and Ge slower than Si in H₂O₂.", "Water's own path also runs in such a bath, so a barrier above water's doesn't mean that this etchant slows the step."], "members": [{"member": "Si(OH)–O at a corner of the cage Si₄O₆, whose other corners bear H", "ωB97M-V": 29.0, "PBE0-D3(BJ)": 29.6, "r²SCAN-D4": 23.0, "LC-ωPBE-D3(BJ)": 33.2, "ωB97M-V in C-PCM": 24.7}, {"member": "Si(OH)–O at a corner of the prism Si₆O₉, on the edge between its two triangles, whose other corners bear H", "ωB97M-V": 37.0, "PBE0-D3(BJ)": 41.9, "r²SCAN-D4": 34.2, "LC-ωPBE-D3(BJ)": 44.0, "ωB97M-V in C-PCM": 34.0}, {"member": "Si(OH)–O at a bridgehead of the cage Si(OSiH₂O)₃SiH", "ωB97M-V": 45.6, "PBE0-D3(BJ)": 49.1, "r²SCAN-D4": 38.5, "LC-ωPBE-D3(BJ)": 51.4, "ωB97M-V in C-PCM": 39.1}, {"member": "Si(OH)–O at a corner of the cube Si₈O₁₂, whose other corners bear H", "ωB97M-V": 47.3, "PBE0-D3(BJ)": 52.9, "r²SCAN-D4": 44.5, "LC-ωPBE-D3(BJ)": 54.3, "ωB97M-V in C-PCM": 44.7}], "agreement": {"margin": 4.0, "all methods": {"on_each_member's_sign": {"agree": 4, "disagree": 0}, "on_each_pair's_order": {"agree": 5, "disagree": 0, "too_close_to_tell": 1}}, "PBE0-D3(BJ) against ωB97M-V": {"on_each_member's_sign": {"agree": 4, "disagree": 0}, "on_each_pair's_order": {"agree": 5, "disagree": 0, "too_close_to_tell": 1}, "mean_difference": 3.65, "mean_absolute_difference_as_percent_of_the_mean_size": 9.2, "mean_absolute_difference_in_changes_between_members_as_percent_of_their_mean_size": 25.8}, "r²SCAN-D4 against ωB97M-V": {"on_each_member's_sign": {"agree": 4, "disagree": 0}, "on_each_pair's_order": {"agree": 5, "disagree": 0, "too_close_to_tell": 1}, "mean_difference": -4.67, "mean_absolute_difference_as_percent_of_the_mean_size": 11.8, "mean_absolute_difference_in_changes_between_members_as_percent_of_their_mean_size": 25.4}, "LC-ωPBE-D3(BJ) against ωB97M-V": {"on_each_member's_sign": {"agree": 4, "disagree": 0}, "on_each_pair's_order": {"agree": 5, "disagree": 0, "too_close_to_tell": 1}, "mean_difference": 6.0, "mean_absolute_difference_as_percent_of_the_mean_size": 15.1, "mean_absolute_difference_in_changes_between_members_as_percent_of_their_mean_size": 15.1}, "ωB97M-V in C-PCM against ωB97M-V": {"on_each_member's_sign": {"agree": 4, "disagree": 0}, "on_each_pair's_order": {"agree": 5, "disagree": 0, "too_close_to_tell": 1}, "mean_difference": -4.1, "mean_absolute_difference_as_percent_of_the_mean_size": 10.3, "mean_absolute_difference_in_changes_between_members_as_percent_of_their_mean_size": 20.5}}}]}